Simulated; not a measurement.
{"material": "Cmcm ScSi(001) on Fm-3m KI(100)", "family": "metals on semiconductors and insulators", "design": {"substrate": "KI", "film": "ScSi", "fit": 1}, "method": "One abrupt interface between two stoichiometric slabs in vacuum, at 0 K, with the film strained to the substrate. Indices are on the axes of each space group's standard setting. Each crystal was relaxed beforehand in r²SCAN+rVV10 in VASP. The learned potential PET-MAD ranked its faces and endings, and with D3 chose the arrangement, and but for magnetic metals and some other magnets set the film's thinning and inner displacements and each slab's far face, which DFT holds as they are. r²SCAN+rVV10 in our DFT code (PAW, 480 eV, dipole correction) relaxed up to 6 Å on each side of the interface, and the same atoms of each slab alone, for up to three pairs of endings. The values are those of the pair with the highest work of separation less the cost of its two cuts, which is the potential's less what the bare slabs gain in DFT. Band edges are those of the unstrained bulk crystals in HSE06, plus any spin–orbit shift from r²SCAN in VASP, lined up by the atoms' potentials in each slab's middle, and followed to the interface along any field there.", "check_against_measurements": {"summary": "The barriers were compared with published measurements on 249 pairs, whatever face was measured and with a pair's two barriers related by its measured gap, and were 0.45 eV off for electrons and 0.53 for holes (root mean square), with the largest misses on wide gaps. Their differences between two substrates under one metal beat predicting none, though for electrons only narrowly without the gaps of over 5 eV, but those between two metals on one substrate didn't: they were 0.44 eV off against 0.38, though 70% of those measured at 0.2 eV or more had the right sign. The works were compared with those of 62 pairs, mostly from liquid drops on ceramics or glass and then raised by 28% (the median by which the solid metals' calculated surface energies exceed their liquids' measured surface tensions), and were 0.76 J/m² too high on average, most of all on nitrides, SiC and diamond, and their differences were worse than predicting none (1.04 against 0.54 J/m²). The dipole is unchecked. Where two metals' barriers were calculated to differ by 0.65 eV or more, the measured difference was typically a third of that, so a ranking of metals is the calculation's, and may not hold in real contacts. The 25 electron barriers that were calculated at 0.6 eV or less, with 1.5 eV or more for holes, were 0.5 eV too low on average. About a fifth of the library was added after this comparison: most of its magnets, ordered alloys and semimetals, every crystal of over 24 atoms, and those with Pr, Nd or a noble gas. Eleven electron barriers with those metals, seven of them Cr's, were then 0.77 eV off, or 0.43 without Cr on BN, which was 2.2 eV too low. Three more were stopped unfinished.", "properties": {"electron barrier": {"bar": "missed, with an error in a change of substrate of 0.63 eV, against a bar of 0.40 and 1.31 for predicting no change", "least_change_taken_as_resolved": "0.65 eV"}, "hole barrier": {"bar": "missed, with an error in a change of substrate of 0.80 eV, against a bar of 0.40 and 1.71 for predicting no change", "least_change_taken_as_resolved": "0.8 eV"}}, "failed": {"a barrier's change between two metals on one substrate": "an error of 0.44 eV, against a bar of 0.40 and 0.38 for predicting no change", "work of separation": "an error in a change of 1.04 J/m², against a bar of 0.45 and 0.54 for predicting no change"}}, "known_limit": "Against measurements of liquid metals on crystals with a gap, this method's works of separation did worse than predicting no change. They are those of ideal, clean faces, and can be many times the measured ones, above all on diamond, SiC and nitrides. Our DFT code often warns that a k-mesh, which is shifted off Γ, lacks the crystal's symmetry. For 107 bulk crystals with that warning, the HSE06 gaps were within 0.1 eV of VASP's. Its effect on the slabs is untested.", "warnings": ["Nothing tests how far the two crystals would react in time, or whether this interface could be grown. Other faces, endings or oxygen contents can give very different values."], "substrate": {"formula": "KI", "space_group": "Fm-3m", "lattice_lengths_A": [7.013, 7.013, 7.013], "face": "(100)", "cells_in_the_ending": 1, "outer_planes_before_relaxing": "KI, KI at 3.5 Å", "on_the_relaxed_bare_face": "each element's outermost atom lies at a depth of 0.0 Å for I and 0.1 Å for K", "hse06_gap_eV": 4.71, "r2scan_rvv10_gap_without_spin_orbit_coupling_eV": 4.57, "spin_orbit_coupling_included": true, "bare_ionisation_energy_eV": 5.9, "bare_electron_affinity_eV": 1.19}, "film": {"formula": "ScSi", "space_group": "Cmcm", "lattice_lengths_A": [3.986, 9.885, 3.663], "face": "(001)", "cells_in_the_ending": 1, "outer_planes_before_relaxing": "ScSi, ScSi at 1.8 Å", "on_the_relaxed_bare_face": "each element's outermost atom lies at a depth of 0.0 Å for Si and 0.1 Å for Sc", "note": "The lattice lengths are the unstrained crystal's, and the bare levels the strained film's.", "bare_work_function_eV": 3.72}, "fit": "5 cells of ScSi(001) on 4 of KI(100), with [010] along [011], in 98.4 Å² and 118 atoms; the film is strained by +0.3% and −0.5% in the plane and +0.3% along its normal", "values": {"electron_barrier_eV": 1.25, "hole_barrier_eV": 3.46, "work_of_separation_J_per_m2": 0.53, "shortest_distance_across_A": 3.09, "interface_dipole_eV": 1.28}, "standard_errors": {}, "definitions": {"electron_barrier_eV": "The substrate's conduction edge less the Fermi level.", "hole_barrier_eV": "The Fermi level less the substrate's valence edge.", "work_of_separation_J_per_m2": "The energy to part the interface into two relaxed slabs, with the film still strained.", "shortest_distance_across_A": "The shortest distance between an atom of the substrate and one of the film.", "interface_dipole_eV": "How far joining raises the film's levels against the substrate's, from where a common vacuum level puts them."}, "search": ["the learned potential PET-MAD, with D3's dispersion, relaxed 32 placings, and has a work of separation of 0.60 J/m² for this one", "KI ends, before relaxing and in one cell of its face, in KI, KI at 3.5 Å", "ScSi ends, before relaxing and in one cell of its face, in ScSi, ScSi at 1.8 Å"], "other_endings": [], "bonding": "shortest distance across 3.09 Å (Sc–I, the film's atom first); contacts within 1.17 times their covalent radii and 0.7 Å of both atoms' shortest: Sc–I 4.1 per nm² at 3.09–3.36 Å, Si–K 5.1 per nm² at 3.23–3.55 Å, Sc–K 3.0 per nm² at 3.74–3.94 Å", "structure": {"cell_A": [[-9.918, 0.0, 0.0], [-4.959, -9.918, 0.0], [0.0, 0.0, 44.8]], "symbols": "K I K I K I K I K I K I K I K I K I K I K I K I K I K I K I K I K I K I K I K I K I K I K I K I Sc Si Sc Si Sc Si Sc Si Sc Si Sc Si Sc Si Sc Si Sc Si Sc Si Sc Si Sc Si Sc Si Sc Si Sc Si Sc Si Sc Si Sc Si Sc Si Sc Si Sc Si Sc Si Sc Si Sc Si Sc Si Sc Si Sc Si Sc Si Sc Si Sc Si Sc Si Sc Si Sc Si Sc Si Sc Si", "substrate_atoms": 48, "positions_from_the_learned_potential_A": [[-7.44, -2.48, 6.61], [-9.92, -4.96, 6.57], [-9.91, -4.95, 10.08], [-7.44, -2.48, 10.09], [-7.44, -2.48, 13.59], [-9.92, -4.96, 13.59], [-9.92, -4.96, 17.1], [-7.44, -2.48, 17.1], [-7.46, -2.47, 20.58], [-9.92, -4.96, 20.73], [-10.03, -4.94, 24.24], [-7.37, -2.36, 24.31], [-2.48, -2.48, 6.61], [-4.96, -4.96, 6.57], [-4.95, -4.95, 10.08], [-2.48, -2.48, 10.09], [-2.48, -2.48, 13.59], [-4.96, -4.96, 13.59], [-4.96, -4.96, 17.1], [-2.48, -2.48, 17.1], [-2.5, -2.49, 20.53], [-5.0, -4.96, 20.54], [-5.08, -4.95, 23.9], [-2.63, -2.55, 24.08], [-7.44, -7.44, 6.61], [-9.92, -9.92, 6.57], [-9.91, -9.91, 10.08], [-7.44, -7.44, 10.09], [-7.44, -7.44, 13.59], [-9.92, -9.92, 13.59], [-9.92, -9.92, 17.1], [-7.44, -7.44, 17.1], [-7.46, -7.46, 20.58], [-4.98, -0.0, 20.63], [-10.02, -9.75, 24.05], [-7.39, -7.56, 24.27], [-12.39, -7.44, 6.61], [-14.88, -9.92, 6.57], [-14.86, -9.91, 10.08], [-12.4, -7.44, 10.09], [-12.4, -7.44, 13.59], [-4.96, -9.92, 13.59], [-4.96, -9.92, 17.1], [-12.4, -7.44, 17.1], [-12.42, -7.42, 20.54], [-0.02, -0.01, 20.64], [-0.09, -0.14, 24.08], [-12.53, -7.32, 24.09], [-7.85, -4.88, 38.11], [-4.85, -4.88, 38.23], [-5.62, -2.9, 36.35], [-8.41, -2.9, 36.32], [-7.8, -4.88, 34.49], [-5.03, -4.89, 34.48], [-5.65, -2.91, 32.67], [-8.42, -2.89, 32.67], [-7.8, -4.88, 30.86], [-5.02, -4.89, 30.84], [-5.63, -2.89, 28.99], [-8.42, -2.91, 29.02], [-7.84, -4.87, 27.26], [-4.92, -4.89, 27.14], [-2.89, -2.9, 38.11], [-9.81, -2.9, 38.23], [-0.66, -0.92, 36.35], [-3.45, -0.91, 36.32], [-2.84, -2.9, 34.49], [-9.99, -2.9, 34.48], [-0.69, -0.93, 32.67], [-3.46, -0.91, 32.67], [-2.85, -2.9, 30.84], [-9.99, -2.9, 30.86], [-0.68, -0.93, 28.99], [-3.45, -0.89, 28.99], [-2.93, -2.87, 27.11], [-9.9, -2.92, 27.18], [-7.85, -0.92, 38.11], [-4.85, -0.92, 38.23], [-10.58, -8.85, 36.35], [-13.37, -8.85, 36.32], [-7.8, -0.91, 34.49], [-5.03, -0.92, 34.48], [-10.61, -8.86, 32.67], [-13.38, -8.84, 32.67], [-7.8, -0.92, 30.85], [-5.02, -0.91, 30.84], [-10.6, -8.84, 28.98], [-13.36, -8.87, 28.99], [-7.85, -1.0, 27.17], [-4.89, -0.88, 27.15], [-7.85, -8.85, 38.11], [-4.85, -8.85, 38.23], [-5.62, -6.87, 36.35], [-8.41, -6.86, 36.32], [-7.8, -8.85, 34.49], [-5.03, -8.85, 34.48], [-5.65, -6.88, 32.67], [-8.42, -6.86, 32.67], [-7.8, -8.84, 30.85], [-5.02, -8.86, 30.85], [-5.63, -6.88, 28.99], [-8.42, -6.85, 29.01], [-7.85, -8.77, 27.16], [-4.89, -8.89, 27.15], [-12.81, -6.87, 38.11], [-9.81, -6.87, 38.23], [-10.58, -4.89, 36.35], [-3.45, -4.88, 36.32], [-12.76, -6.87, 34.49], [-9.99, -6.87, 34.48], [-10.61, -4.89, 32.67], [-3.46, -4.87, 32.67], [-12.77, -6.87, 30.84], [-9.99, -6.87, 30.86], [-10.62, -4.89, 29.01], [-3.47, -4.88, 28.97], [-12.84, -6.91, 27.11], [-9.89, -6.84, 27.18]], "relaxed_positions_A": [[-7.44, -2.48, 6.61], [-9.92, -4.96, 6.57], [-9.91, -4.95, 10.08], [-7.44, -2.48, 10.09], [-7.44, -2.48, 13.59], [-9.92, -4.96, 13.59], [-9.92, -4.96, 17.1], [-7.44, -2.48, 17.1], [-7.46, -2.46, 20.61], [-9.92, -4.96, 20.66], [-9.98, -4.93, 24.25], [-7.39, -2.35, 24.15], [-2.48, -2.48, 6.61], [-4.96, -4.96, 6.57], [-4.95, -4.95, 10.08], [-2.48, -2.48, 10.09], [-2.48, -2.48, 13.59], [-4.96, -4.96, 13.59], [-4.96, -4.96, 17.1], [-2.48, -2.48, 17.1], [-2.5, -2.49, 20.58], [-5.0, -4.96, 20.52], [-5.06, -4.96, 23.92], [-2.58, -2.54, 24.07], [-7.44, -7.44, 6.61], [-9.92, -9.92, 6.57], [-9.91, -9.91, 10.08], [-7.44, -7.44, 10.09], [-7.44, -7.44, 13.59], [-9.92, -9.92, 13.59], [-9.92, -9.92, 17.1], [-7.44, -7.44, 17.1], [-7.46, -7.45, 20.6], [-4.98, 0.01, 20.57], [-10.0, -9.79, 24.03], [-7.4, -7.56, 24.14], [-12.39, -7.44, 6.61], [-14.88, -9.92, 6.57], [-14.86, -9.91, 10.08], [-12.4, -7.44, 10.09], [-12.4, -7.44, 13.59], [-4.96, -9.92, 13.59], [-4.96, -9.92, 17.1], [-12.4, -7.44, 17.1], [-12.41, -7.42, 20.58], [-0.02, -0.0, 20.58], [-0.08, -0.12, 24.06], [-12.49, -7.34, 24.07], [-7.84, -4.88, 38.18], [-4.84, -4.88, 38.3], [-5.61, -2.9, 36.42], [-8.4, -2.9, 36.39], [-7.79, -4.88, 34.55], [-5.02, -4.89, 34.55], [-5.64, -2.91, 32.74], [-8.41, -2.89, 32.74], [-7.82, -4.88, 30.89], [-5.05, -4.89, 30.89], [-5.62, -2.89, 29.02], [-8.44, -2.9, 29.04], [-7.83, -4.88, 27.31], [-4.9, -4.89, 27.14], [-2.88, -2.9, 38.18], [-9.8, -2.9, 38.3], [-0.65, -0.92, 36.42], [-3.44, -0.91, 36.39], [-2.83, -2.9, 34.55], [-9.98, -2.9, 34.55], [-0.68, -0.93, 32.74], [-3.45, -0.91, 32.74], [-2.87, -2.9, 30.87], [-10.02, -2.9, 30.91], [-0.67, -0.93, 29.02], [-3.47, -0.89, 29.0], [-2.92, -2.87, 27.12], [-9.88, -2.93, 27.17], [-7.84, -0.91, 38.18], [-4.84, -0.91, 38.3], [-10.57, -8.85, 36.42], [-13.36, -8.85, 36.39], [-7.79, -0.91, 34.55], [-5.02, -0.92, 34.55], [-10.6, -8.86, 32.74], [-13.37, -8.84, 32.74], [-7.82, -0.91, 30.89], [-5.05, -0.92, 30.89], [-10.59, -8.84, 29.01], [-13.38, -8.87, 29.01], [-7.85, -1.0, 27.19], [-4.89, -0.89, 27.15], [-7.84, -8.85, 38.18], [-4.84, -8.85, 38.3], [-5.61, -6.87, 36.42], [-8.4, -6.86, 36.39], [-7.79, -8.85, 34.55], [-5.02, -8.85, 34.55], [-5.64, -6.88, 32.74], [-8.41, -6.86, 32.74], [-7.82, -8.85, 30.88], [-5.05, -8.86, 30.89], [-5.62, -6.88, 29.02], [-8.44, -6.86, 29.04], [-7.85, -8.77, 27.17], [-4.89, -8.89, 27.15], [-12.8, -6.86, 38.18], [-9.8, -6.87, 38.3], [-10.57, -4.88, 36.42], [-3.44, -4.88, 36.39], [-12.75, -6.86, 34.55], [-9.98, -6.87, 34.55], [-10.6, -4.89, 32.74], [-3.45, -4.87, 32.74], [-12.78, -6.87, 30.87], [-10.02, -6.87, 30.91], [-10.59, -4.88, 29.04], [-3.47, -4.88, 28.99], [-12.84, -6.91, 27.12], [-9.87, -6.84, 27.17]], "largest_force_eV_per_A": 0.02}, "run_times": ["structure search with the learned potential PET-MAD and D3 (118 atoms): 96 s on 16 vCPUs (Intel Xeon).", "r²SCAN+rVV10 potentials and edges of a bulk crystal in our DFT code (2 atoms): 4 s on 16 vCPUs (AMD EPYC).", "HSE06 band edges of a bulk crystal in our DFT code (2 atoms): 7 s on 16 vCPUs (AMD EPYC).", "r²SCAN+rVV10 relaxation of a slab in our DFT code, 3 runs (48 to 118 atoms): 52 to 571 s each on 16 vCPUs (Intel Xeon).", "r²SCAN+rVV10 single point of a slab in our DFT code, 3 runs (48 to 118 atoms): 121 to 237 s each on 16 vCPUs (Intel Xeon)."]}